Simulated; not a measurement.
{"series": "Wet etching by H₃O⁺ (hydrolysis), with 4 further water molecules: Si–OSiH₃, with OH or CH₃ on the centre", "what_changes": "the number of CH₃ groups on the centre", "about": "These values are gathered from the members' own records, and the series may have further members that aren't given here. A pair of members is compared in the methods that have both. The methods disagree on it if two put it in opposite orders, each by more than any stated margin, and it's otherwise too close to tell if one is within that margin. Signs are counted likewise. A percentage is null where the mean size is within the margin. Agreement between methods doesn't show that they're right.", "quantities": [{"quantity": "the free-energy barrier at 25 °C, in kJ/mol, as the largest rise from the separate reactants, their complex or an intermediate", "methods_and_checks": ["Each cluster is a free molecule, whose name gives the bond that breaks after a dash, or as atoms 1 and 2 of its SMILES, and one step's rate isn't a film's etch rate. The functionals' values are def2-TZVPD single points by PySCF 2.15.1, in SMD water unless another continuum is named, on B3LYP-D4's structures, which a learned potential proposed, and with B3LYP-D4's vibrations. Any CCSD(T) is Psi4 1.11's DLPNO, with MP2's correction to the basis limit and ωB97M-V's solvation. The separate reactants are the cluster alone, and the etchant with its waters, each at 1 mol/L but for water, which is pure. Every method's barrier is along the path whose top is the lowest found by ωB97M-V, though it may start from a minimum beside that path, and every method's highest free energy is on that same path, which needn't be the lowest by the other methods. These calculations missed their check against measurements. ωB97M-V's barriers are 13 kJ/mol (17%) off on average for molecules in water, and order 49 of 53 clearly different pairs rightly, but its differences are about as far off as the measured ones are large. Against films' etch rates it's 27 kJ/mol (30%) off for Si, Ge and their compounds, and 44 (54%) too low for metals' oxides. It orders only 24 of 35 clear pairs of films rightly, and wrongly makes nitride faster than silica in dilute HF, and Ge slower than Si in H₂O₂.", "H₃O⁺ has to stay beside the bond, and one of its own few waters attacks, so its barrier is probably higher than in a bath. ", "Water's own path also runs in such a bath, so a barrier above water's doesn't mean that this etchant slows the step."], "members": [{"member": "Si(OH)₃–OSiH₃", "note": "Associative.", "PBE0-D3(BJ)": 81.3, "r²SCAN-D4": 76.7, "LC-ωPBE-D3(BJ)": 82.1, "ωB97M-V in C-PCM": 83.3}, {"member": "Si(CH₃)(OH)₂–OSiH₃", "note": "Associative.", "PBE0-D3(BJ)": 82.1, "r²SCAN-D4": 79.0, "LC-ωPBE-D3(BJ)": 83.3}]}, {"quantity": "the path's highest free energy above the separate reactants at 25 °C, in kJ/mol", "methods_and_checks": ["Each cluster is a free molecule, whose name gives the bond that breaks after a dash, or as atoms 1 and 2 of its SMILES, and one step's rate isn't a film's etch rate. The functionals' values are def2-TZVPD single points by PySCF 2.15.1, in SMD water unless another continuum is named, on B3LYP-D4's structures, which a learned potential proposed, and with B3LYP-D4's vibrations. Any CCSD(T) is Psi4 1.11's DLPNO, with MP2's correction to the basis limit and ωB97M-V's solvation. The separate reactants are the cluster alone, and the etchant with its waters, each at 1 mol/L but for water, which is pure. Every method's barrier is along the path whose top is the lowest found by ωB97M-V, though it may start from a minimum beside that path, and every method's highest free energy is on that same path, which needn't be the lowest by the other methods. These calculations missed their check against measurements. ωB97M-V's barriers are 13 kJ/mol (17%) off on average for molecules in water, and order 49 of 53 clearly different pairs rightly, but its differences are about as far off as the measured ones are large. Against films' etch rates it's 27 kJ/mol (30%) off for Si, Ge and their compounds, and 44 (54%) too low for metals' oxides. It orders only 24 of 35 clear pairs of films rightly, and wrongly makes nitride faster than silica in dilute HF, and Ge slower than Si in H₂O₂.", "H₃O⁺ has to stay beside the bond, and one of its own few waters attacks, so its barrier is probably higher than in a bath. ", "Water's own path also runs in such a bath, so a barrier above water's doesn't mean that this etchant slows the step."], "members": [{"member": "Si(OH)₃–OSiH₃", "PBE0-D3(BJ)": 81.3, "r²SCAN-D4": 76.7, "LC-ωPBE-D3(BJ)": 82.1, "ωB97M-V in C-PCM": 83.3}, {"member": "Si(CH₃)(OH)₂–OSiH₃", "PBE0-D3(BJ)": 82.1, "r²SCAN-D4": 79.0, "LC-ωPBE-D3(BJ)": 83.3}]}]}